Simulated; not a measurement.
{"formula": "GdLu7O12", "space_group": "I2_12_12_1", "property": "magnetic ground state among collinear orders", "method": {"name": "r²SCAN", "program": "dft", "known_error": "On compounds whose moments are Gd's in our tests, it told rightly whether a magnet has a net moment or is an antiferromagnet in 74 of 88, and gave a net moment to 14 of the 68 antiferromagnets. Its competing phases and elements may have used one too. Put on one zero, their energies agreed within 0.13 meV per atom in nine of ten, but about one magnetic run in fifty ended in another state."}, "notes": ["The moments are spins alone, and a site's is that within a sphere whose radius is about 0.4 of its atom's shortest bond.", "The gap in r²SCAN is typically 20 to 30% too narrow, by our tests."], "caution": "Some of these results are doubtful; see the notes after them.", "values": {"magnetic_order": "ferromagnetic", "kind_of_order_is_decided_in_this_method": false, "net_moment_μB_per_formula_unit": 7.0, "magnetisation_T": 0.29, "site_moments_μB": {"Gd": 6.84}}, "structure": {"cell": {"a": 10.407, "b": 10.414, "c": 10.423}, "sites": [["Gd", "4c", 0, 0.25, 0.2182], ["Lu", "4a", 0.2847, 0, 0.25], ["Lu", "4a", 0.7811, 0, 0.25], ["Lu", "4b", 0.25, 0.2149, 0], ["Lu", "4b", 0.25, 0.7172, 0], ["Lu", "4c", 0, 0.25, 0.7169], ["Lu", "8d", 0.0015, 0.4995, 0.9973], ["O", "8d", 0.0971, 0.1419, 0.8695], ["O", "8d", 0.1006, 0.362, 0.3739], ["O", "8d", 0.1294, 0.4015, 0.6432], ["O", "8d", 0.1321, 0.0923, 0.1375], ["O", "8d", 0.1409, 0.1303, 0.5978], ["O", "8d", 0.1447, 0.3709, 0.0966]], "relaxed_in": "r²SCAN", "starting_structure": "a guess, made by putting other elements into another crystal's structure, and relaxing or resizing it with learned potentials"}, "ground_state": {"method": "r²SCAN", "program": "dft", "energy_above_hull_meV_per_atom": 5}, "notes_on_the_results": {"notes": ["The lowest orders that were compared lie within 1 meV per magnetic atom of each other, so in this method the crystal would order only below about 10 K, if at all, unless other pairs of spins couple more strongly.", "The magnetic order is undecided, since the lowest states are too close to rank with confidence. One of them has opposed spins and no net moment, and the values are for another.", "This is the lowest state found from nine collinear starts. With the full k-points, and relaxed only where that promised a gain, the best other state, in which the share of Gd–Gd pairs that are opposed is all at 5.25 Å and all at 6.91 Å, lies within 0.1 meV per Gd of it."]}}